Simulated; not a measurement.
{"series": "Wet etching by H₂O₂ with HCl, as an oxidant, with 3 further water molecules: MH₂ with two M′H₃ groups, one of which leaves", "what_changes": "the elements M and M′", "about": "These values are gathered from the members' own records, and the series may have further members that aren't given here. A pair of members is compared in the methods that have both. The methods disagree on it if two put it in opposite orders, each by more than any stated margin, and it's otherwise too close to tell if one is within that margin. Signs are counted likewise. A percentage is null where the mean size is within the margin. Agreement between methods doesn't show that they're right.", "quantities": [{"quantity": "the free-energy barrier at 25 °C, in kJ/mol, as the largest rise from the separate reactants, their complex or an intermediate", "methods_and_checks": ["Each cluster is a free molecule, whose name gives the bond that breaks after a dash, or as atoms 1 and 2 of its SMILES, and one step's rate isn't a film's etch rate. The functionals' values are def2-TZVPD single points by PySCF 2.15.1, in SMD water unless another continuum is named, on B3LYP-D4's structures, which a learned potential proposed, and with B3LYP-D4's vibrations. Any CCSD(T) is Psi4 1.11's DLPNO, with MP2's correction to the basis limit and ωB97M-V's solvation. The separate reactants are the cluster alone, and the etchant with its waters, each at 1 mol/L but for water, which is pure. Every method's barrier is along the path whose top is the lowest found by ωB97M-V, though it may start from a minimum beside that path, and every method's highest free energy is on that same path, which needn't be the lowest by the other methods. These calculations missed their check against measurements. ωB97M-V's barriers are 13 kJ/mol (17%) off on average for molecules in water, and order 49 of 53 clearly different pairs rightly, but its differences are about as far off as the measured ones are large. Against films' etch rates it's 27 kJ/mol (30%) off for Si, Ge and their compounds, and 44 (54%) too low for metals' oxides. It orders only 24 of 35 clear pairs of films rightly, and wrongly makes nitride faster than silica in dilute HF, and Ge slower than Si in H₂O₂.", "In our oxidations by peroxides, ωB97M-V is on average 14 kJ/mol (about 12% of the barrier) above CCSD(T) at 100 highest saddles whose O–O is over 1.7 Å, by up to 49, but on average level with it at 292 shorter ones. So a barrier with a long O–O is probably too high, and its choice between two mechanisms with unlike O–O lengths is unreliable.", "The products' complex is the lowest oxidised form that was found, which may lie further steps beyond the last saddle.", "The etchant's parts start together, and the cost of bringing them together from a dilute bath is left out."], "members": [{"member": "SiH₂(SiH₃)–SiH₃", "note": "Oxidation in one step. Its zero leaves out the coming together of Cl⁻, H₃O⁺ and H₂O₂ from a dilute bath, whose free energy is +42 kJ/mol by ωB97M-V at 1 mol/L, from three waters round each. Its record lists a doubt.", "ωB97M-V": 133.3, "PBE0-D3(BJ)": 125.3, "LC-ωPBE-D3(BJ)": 150.2, "CCSD(T)": 134.6, "ωB97M-V in C-PCM": 139.4}, {"member": "SiH₂(GeH₃)–GeH₃", "note": "Oxidation in one step. Its zero leaves out the coming together of Cl⁻, H₃O⁺ and H₂O₂ from a dilute bath, whose free energy is +42 kJ/mol by ωB97M-V at 1 mol/L, from three waters round each.", "ωB97M-V": 139.5, "PBE0-D3(BJ)": 121.9, "r²SCAN-D4": 86.1, "LC-ωPBE-D3(BJ)": 162.2, "ωB97M-V in C-PCM": 140.0}, {"member": "GeH₂(SiH₃)–SiH₃", "note": "Oxidation in one step. Its zero leaves out the coming together of Cl⁻, H₃O⁺ and H₂O₂ from a dilute bath, whose free energy is +42 kJ/mol by ωB97M-V at 1 mol/L, from three waters round each. Its record lists a doubt.", "ωB97M-V": 131.9, "PBE0-D3(BJ)": 123.4, "LC-ωPBE-D3(BJ)": 147.9, "ωB97M-V in C-PCM": 139.0}, {"member": "GeH₂(GeH₃)–GeH₃", "note": "Oxidation in one step. Its zero leaves out the coming together of Cl⁻, H₃O⁺ and H₂O₂ from a dilute bath, whose free energy is +42 kJ/mol by ωB97M-V at 1 mol/L, from three waters round each.", "ωB97M-V": 155.0, "PBE0-D3(BJ)": 137.6, "r²SCAN-D4": 102.6, "LC-ωPBE-D3(BJ)": 182.1, "ωB97M-V in C-PCM": 161.4}]}, {"quantity": "the path's highest free energy above the separate reactants at 25 °C, in kJ/mol", "methods_and_checks": ["Each cluster is a free molecule, whose name gives the bond that breaks after a dash, or as atoms 1 and 2 of its SMILES, and one step's rate isn't a film's etch rate. The functionals' values are def2-TZVPD single points by PySCF 2.15.1, in SMD water unless another continuum is named, on B3LYP-D4's structures, which a learned potential proposed, and with B3LYP-D4's vibrations. Any CCSD(T) is Psi4 1.11's DLPNO, with MP2's correction to the basis limit and ωB97M-V's solvation. The separate reactants are the cluster alone, and the etchant with its waters, each at 1 mol/L but for water, which is pure. Every method's barrier is along the path whose top is the lowest found by ωB97M-V, though it may start from a minimum beside that path, and every method's highest free energy is on that same path, which needn't be the lowest by the other methods. These calculations missed their check against measurements. ωB97M-V's barriers are 13 kJ/mol (17%) off on average for molecules in water, and order 49 of 53 clearly different pairs rightly, but its differences are about as far off as the measured ones are large. Against films' etch rates it's 27 kJ/mol (30%) off for Si, Ge and their compounds, and 44 (54%) too low for metals' oxides. It orders only 24 of 35 clear pairs of films rightly, and wrongly makes nitride faster than silica in dilute HF, and Ge slower than Si in H₂O₂.", "In our oxidations by peroxides, ωB97M-V is on average 14 kJ/mol (about 12% of the barrier) above CCSD(T) at 100 highest saddles whose O–O is over 1.7 Å, by up to 49, but on average level with it at 292 shorter ones. So a barrier with a long O–O is probably too high, and its choice between two mechanisms with unlike O–O lengths is unreliable.", "The products' complex is the lowest oxidised form that was found, which may lie further steps beyond the last saddle.", "The etchant's parts start together, and the cost of bringing them together from a dilute bath is left out."], "members": [{"member": "SiH₂(SiH₃)–SiH₃", "ωB97M-V": 133.3, "PBE0-D3(BJ)": 125.3, "LC-ωPBE-D3(BJ)": 150.2, "CCSD(T)": 134.6, "ωB97M-V in C-PCM": 139.4}, {"member": "SiH₂(GeH₃)–GeH₃", "ωB97M-V": 139.5, "PBE0-D3(BJ)": 121.9, "r²SCAN-D4": 86.1, "LC-ωPBE-D3(BJ)": 162.2, "ωB97M-V in C-PCM": 140.0}, {"member": "GeH₂(SiH₃)–SiH₃", "ωB97M-V": 131.9, "PBE0-D3(BJ)": 123.4, "LC-ωPBE-D3(BJ)": 147.9, "ωB97M-V in C-PCM": 139.0}, {"member": "GeH₂(GeH₃)–GeH₃", "ωB97M-V": 155.0, "PBE0-D3(BJ)": 137.6, "r²SCAN-D4": 102.6, "LC-ωPBE-D3(BJ)": 182.1, "ωB97M-V in C-PCM": 161.4}]}]}